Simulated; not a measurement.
{"film": "amorphous In–Zn oxide (In:Zn = 1:3)", "defect": "one F in place of an O", "method": "Plane-wave PAW DFT in our DFT code, at the one k-point (¼, ¼, ¼) and at the film's own fixed lattice. r²SCAN found the structures, with the middle of a smooth cutoff at 330 eV in the searches and then at 540 eV. HSE06, DD-PBE0 and HISS are single points at those structures, at 510 eV. DD-PBE0 has 1/ε∞ = 0.252 of exact exchange, by the film's calculated ε∞, and HISS is a double range-separated hybrid. An even number of electrons was relaxed without spin, and then tested for a lower magnetic state in r²SCAN, but not in the hybrids. \"HSE06, relaxed\" is no single point, but has each structure converged again in HSE06. At each charge DFT relaxed starting structures about the site. Where a first round of those gave a form of the wanted sort, with an even number of electrons, a learned potential proposed more. The lowest form of that sort was taken, which needn't be the lowest in the cell. Where hops were searched, it then settled, step by step, into any lower minimum that it reaches with its charge kept, either over less than 0.2 eV or, if that minimum is no hop away, by a way no higher than its lowest hop. The film wasn't annealed about it. At +1 it's the ion F⁻ at the chosen O's site, or within 2.5 Å of it. At −1, r²SCAN searched for a form that traps two further electrons on metals, of which one lies within 4.2 Å of that site or of the ion. Where there is none, or the level (+1/−1) lies over the conduction edge, it's a shallow donor as far as this search shows, and any such trap is at most metastable. Its starts had the ion at or beside its site, so that form and level are for an ion that has had no time to diffuse away. Parting into a neutral vacancy and a distant ion is often lower, and is estimated apart, where both were calculated. That adds the vacancy's formation energy to that of the added ion that is its cell's lowest in r²SCAN, with no interaction or barrier. Charge 0 wasn't searched, since all three traps of one electron that we tested gave it to the band in a larger cell. A hop moves the defect by over 1.5 Å, or changes which anions are bonded to each other. It keeps its charge all the way, and in r²SCAN has a barrier back of at least 0.15 eV. Ways on which the charge leaves for a band weren't aimed at, and don't count. A move of under 2.5 Å counts only if the ion both loses a metal and gains one. Changing places with an O was hardly searched. A hop may only cross the void that it's in, and leaving that can take several times as much, so the lowest doesn't show how mobile it is. Its hops were aimed at places between the film's atoms. Most leave its own site vacant, though an O may move in. Those by way of a second vacancy, which may be far lower, weren't searched. A hop's barrier is r²SCAN's highest saddle over the start, with no zero-point energy or correction for images. Where it has several, those within 0.1 eV of that one were tested too, and some lower ones, as where its prefactor is large. Its rate adds the waiting time over any of them that lengthens the wait by a quarter or more in some method. An untested one may still be the slowest. A rate is along that one way, and counts no time in any minimum but the start. A hop's end may fall further. A single hop may be undone, so these aren't the activation energies of diffusion. Rates are from harmonic transition-state theory with quantum modes and no thermal expansion, times Skodje and Truhlar's tunnelling factor for a parabolic barrier. A prefactor is one saddle's rate divided by exp(−barrier/kT), so it includes the zero-point energy, which the barrier leaves out. Every method's rate has r²SCAN's prefactor, in which any other mode within 15 cm⁻¹ of zero counts as 15. A hop is a site's lowest of its sort in r²SCAN, even where the defect would sooner ionise. A site has no value where none of that sort was converged, and may have none where its search suggests a lower one, so those that have one needn't be typical. Nor has it one in a method in which the hop is shallow, with a filled level at its start or a counted saddle over the conduction edge or within 0.3 eV of it. Of a site's hops that end with the same sort of bonds among anions, only the lowest counts, and none does where a lower way was left unjoined. Two sites that lead to one form and hop count once. Each quantity is over the sites that have it in all the methods shown, if there are at least four, and a method that lacks over a fifth of its sites isn't shown. Any groups are by the metals about the defect's anion at the start.", "film's_making": "The film is modelled by 7 cubic, periodic and stoichiometric cells of 153 atoms, with no surface and no hydrogen of their own. A learned potential cooled each from a melt, at 30 K/ps from 1,900 to 700 K, at no pressure. Most compositions were cooled more slowly, but those like this one then tend to crystallise. 3 more of this film's cells were dropped for beginning to crystallise. r²SCAN relaxed the cells to zero pressure, though a cube keeps a shear stress of about 1 GPa, and aged them: it put a vacancy (neutral, and +2) or a proton at each O, or a hydride beside each metal atom, relaxed, undid that and relaxed again, and kept any form that was over 0.04 eV lower with no O–O or metal–metal bond. A wider search can still find lower ones. A sputtered or ALD film isn't made so, and its structure may differ.", "known_errors": {"hops": "At 14 sites of seven such defects in two compositions, r²SCAN's search was repeated with about twice the starts and paths. Two, of F and Cl in an O's place, found lower starts and hadn't ended. Of the others' 14 lowest barriers, eight stayed within 0.05 eV, and six fell, by 3 to 23%, so a lower hop is often missed. Converged again in cells four times as large, in r²SCAN at the lower cutoff, 13 barriers moved by 0.06 eV (root mean square; 4% of their mean), and one of them by about 20%. Another, which moves 26 atoms, didn't converge there. At the same structures, 94 r²SCAN barriers, none of them O₂'s, differed in VASP by 0.05 eV (root mean square; 4% of their mean), and the oxide ion's by 9%. Against the RPA at the same structures, 131 barriers of F, Cl, N₂ and the oxide ion differed by 8% in r²SCAN, 4% in HSE06, 5% in DD-PBE0 and 14% in HISS (root mean squares, over their mean of 1.3 eV). These defects' prefactors weren't tested, and nor was the harmonic approximation."}, "lab_check": {"hops": "We know of no measured barrier or rate that is surely this defect's, so these values are unchecked."}, "density_g/cm³": 6.03, "sites": "14 in 7 cells, each an O that was chosen at random, apart from its cell's others", "sites_at_which_a_hop_was_found,_by_charge": {"+1": 14}, "the barrier of the lowest hop found at charge +1 (F moves to another place), in eV": {"sites": 12, "mean": {"r²SCAN": 1.54, "HSE06": 1.63, "DD-PBE0": 1.63, "HISS": 1.73, "HSE06, relaxed": 1.63}, "standard_deviation": {"r²SCAN": 0.47, "HSE06": 0.5, "DD-PBE0": 0.5, "HISS": 0.54, "HSE06, relaxed": 0.49}, "least": {"r²SCAN": 0.52, "HSE06": 0.57, "DD-PBE0": 0.57, "HISS": 0.68, "HSE06, relaxed": 0.58}, "most": {"r²SCAN": 2.14, "HSE06": 2.29, "DD-PBE0": 2.29, "HISS": 2.47, "HSE06, relaxed": 2.28}}, "log10 of the rate per second of the lowest hop found at charge +1 (F moves to another place), at 100 °C": {"sites": 12, "mean": {"r²SCAN": -7.9, "HSE06": -9.1, "DD-PBE0": -9.1, "HISS": -10.4, "HSE06, relaxed": -9.1}, "standard_deviation": {"r²SCAN": 6.6, "HSE06": 6.7, "DD-PBE0": 6.7, "HISS": 6.9, "HSE06, relaxed": 6.7}}, "log10 of the rate per second of the lowest hop found at charge +1 (F moves to another place), at 250 °C": {"sites": 12, "mean": {"r²SCAN": -1.9, "HSE06": -2.8, "DD-PBE0": -2.8, "HISS": -3.7, "HSE06, relaxed": -2.8}, "standard_deviation": {"r²SCAN": 4.8, "HSE06": 4.8, "DD-PBE0": 4.8, "HISS": 4.9, "HSE06, relaxed": 4.8}}, "log10 of the rate per second of the lowest hop found at charge +1 (F moves to another place), at 400 °C": {"sites": 12, "mean": {"r²SCAN": 1.4, "HSE06": 0.7, "DD-PBE0": 0.7, "HISS": 0.0, "HSE06, relaxed": 0.7}, "standard_deviation": {"r²SCAN": 3.8, "HSE06": 3.8, "DD-PBE0": 3.8, "HISS": 3.8, "HSE06, relaxed": 3.8}}}